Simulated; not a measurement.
{"series": "Ordered monolayers: R–OH → RO* + ½ H₂; bare Mo(110); 4.77 molecules per nm²", "what_changes": "the tail", "about": "These values are gathered from the members' own records, and the series may have further members that aren't given here. A pair of members is compared in the methods that have both. The methods disagree on it if two put it in opposite orders, each by more than any stated margin, and it's otherwise too close to tell if one is within that margin. Signs are counted likewise. A percentage is null where the mean size is within the margin. Agreement between methods doesn't show that they're right.", "quantities": [{"quantity": "the energy of the equation, per molecule, in eV", "methods_and_checks": ["Plane-wave PAW DFT in VASP 6.6.1, at 0 K with no vibrations. rev-vdW-DF2 relaxed the structures, and r²SCAN+rVV10, optB88-vdW and BEEF-vdW are single points on those. These calculations missed our marks against measured monolayers, as their changes of work function are off by 69 to 87%, mostly too negative, and their energies are unchecked. A second, harder search of 55 random layers found a packing over 0.1 eV lower for 3 of them, by up to 0.3 eV (16%). It moved their changes of work function, which depend strongly on the packing, by about 0.14 eV (12%) on average, and by up to 1.6 eV."], "members": [{"member": "R = butyl", "rev-vdW-DF2": -1.88, "r²SCAN+rVV10": -1.97, "optB88-vdW": -2.04, "BEEF-vdW": -1.52}, {"member": "R = phenyl", "rev-vdW-DF2": -1.98, "r²SCAN+rVV10": -2.1, "optB88-vdW": -2.17, "BEEF-vdW": -1.58}, {"member": "R = octyl", "rev-vdW-DF2": -2.23, "r²SCAN+rVV10": -2.34, "optB88-vdW": -2.54, "BEEF-vdW": -1.82}, {"member": "R = dodecyl", "rev-vdW-DF2": -2.55, "r²SCAN+rVV10": -2.67, "optB88-vdW": -2.99, "BEEF-vdW": -2.09}, {"member": "R = octadecyl", "rev-vdW-DF2": -3.11, "r²SCAN+rVV10": -3.23, "optB88-vdW": -3.77, "BEEF-vdW": -2.53}], "agreement": {"margin": 0.1, "all methods": {"on_each_member's_sign": {"agree": 5, "disagree": 0}, "on_each_pair's_order": {"agree": 9, "disagree": 0, "too_close_to_tell": 1}}, "r²SCAN+rVV10 against rev-vdW-DF2": {"on_each_member's_sign": {"agree": 5, "disagree": 0}, "on_each_pair's_order": {"agree": 9, "disagree": 0, "too_close_to_tell": 1}, "mean_difference": -0.112, "mean_absolute_difference_as_percent_of_the_mean_size": 4.8, "mean_absolute_difference_in_changes_between_members_as_percent_of_their_mean_size": 2.3}, "optB88-vdW against rev-vdW-DF2": {"on_each_member's_sign": {"agree": 5, "disagree": 0}, "on_each_pair's_order": {"agree": 9, "disagree": 0, "too_close_to_tell": 1}, "mean_difference": -0.352, "mean_absolute_difference_as_percent_of_the_mean_size": 15.0, "mean_absolute_difference_in_changes_between_members_as_percent_of_their_mean_size": 41.3}, "BEEF-vdW against rev-vdW-DF2": {"on_each_member's_sign": {"agree": 5, "disagree": 0}, "on_each_pair's_order": {"agree": 9, "disagree": 0, "too_close_to_tell": 1}, "mean_difference": 0.442, "mean_absolute_difference_as_percent_of_the_mean_size": 18.8, "mean_absolute_difference_in_changes_between_members_as_percent_of_their_mean_size": 16.5}}}, {"quantity": "the change of work function, in eV", "methods_and_checks": ["Plane-wave PAW DFT in VASP 6.6.1, at 0 K with no vibrations. rev-vdW-DF2 relaxed the structures, and r²SCAN+rVV10, optB88-vdW and BEEF-vdW are single points on those. These calculations missed our marks against measured monolayers, as their changes of work function are off by 69 to 87%, mostly too negative, and their energies are unchecked. A second, harder search of 55 random layers found a packing over 0.1 eV lower for 3 of them, by up to 0.3 eV (16%). It moved their changes of work function, which depend strongly on the packing, by about 0.14 eV (12%) on average, and by up to 1.6 eV."], "members": [{"member": "R = butyl", "rev-vdW-DF2": -2.12, "r²SCAN+rVV10": -2.19, "optB88-vdW": -2.09, "BEEF-vdW": -2.01}, {"member": "R = phenyl", "rev-vdW-DF2": -1.54, "r²SCAN+rVV10": -1.6, "optB88-vdW": -1.51, "BEEF-vdW": -1.41}, {"member": "R = octyl", "rev-vdW-DF2": -2.1, "r²SCAN+rVV10": -2.19, "optB88-vdW": -2.08, "BEEF-vdW": -2.0}, {"member": "R = dodecyl", "rev-vdW-DF2": -2.14, "r²SCAN+rVV10": -2.22, "optB88-vdW": -2.12, "BEEF-vdW": -2.03}, {"member": "R = octadecyl", "rev-vdW-DF2": -2.11, "r²SCAN+rVV10": -2.21, "optB88-vdW": -2.09, "BEEF-vdW": -2.01}], "agreement": {"margin": 0.3, "all methods": {"on_each_member's_sign": {"agree": 5, "disagree": 0}, "on_each_pair's_order": {"agree": 4, "disagree": 0, "too_close_to_tell": 6}}, "r²SCAN+rVV10 against rev-vdW-DF2": {"on_each_member's_sign": {"agree": 5, "disagree": 0}, "on_each_pair's_order": {"agree": 4, "disagree": 0, "too_close_to_tell": 6}, "mean_difference": -0.08, "mean_absolute_difference_as_percent_of_the_mean_size": 4.0, "mean_absolute_difference_in_changes_between_members_as_percent_of_their_mean_size": null}, "optB88-vdW against rev-vdW-DF2": {"on_each_member's_sign": {"agree": 5, "disagree": 0}, "on_each_pair's_order": {"agree": 4, "disagree": 0, "too_close_to_tell": 6}, "mean_difference": 0.024, "mean_absolute_difference_as_percent_of_the_mean_size": 1.2, "mean_absolute_difference_in_changes_between_members_as_percent_of_their_mean_size": null}, "BEEF-vdW against rev-vdW-DF2": {"on_each_member's_sign": {"agree": 5, "disagree": 0}, "on_each_pair's_order": {"agree": 4, "disagree": 0, "too_close_to_tell": 6}, "mean_difference": 0.11, "mean_absolute_difference_as_percent_of_the_mean_size": 5.5, "mean_absolute_difference_in_changes_between_members_as_percent_of_their_mean_size": null}}}]}